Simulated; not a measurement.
{"formula": "Ti2O(PO4)2", "space_group": "C2/m", "property": "elastic stiffness", "method": {"name": "r²SCAN, from the stresses under strains of about 1% with the atoms relaxed, at 0 K", "program": "dft", "known_error": "In our tests of r²SCAN on semiconductors and insulators without moments, the bulk modulus was typically 6% from the measured one (167 crystals), and the shear modulus 4%, mostly too high (57)."}, "notes": ["The constants are the independent ones, in Voigt's notation, with x along a and y in the plane of a and b.", "The first three moduli are a polycrystal's, as Hill's means of Reuss's and Voigt's bounds, and they give the sound speeds and the Debye temperature. The hydrostatic bulk modulus is a single crystal's, in the limit of zero pressure. The minimum conductivity is Cahill's estimate of what vibrations alone would carry in the same solid fully disordered, at high temperature, and isn't the crystal's.", "An elastically stable crystal can still have unstable vibrations.", "The remaining notes are on the crystal's structure and ground state.", "In a wide-gap oxide of Ti, V, Nb, Ta, Mo or W, the gap in r²SCAN is typically 0 to 15% below the measured edge of absorption, by our tests."], "caution": "Some of these results are doubtful; see the notes after them.", "structure": {"cell": {"a": 13.133, "b": 6.316, "c": 9.647, "beta": 131.81}, "sites": [["Ti", "4i", 0.0533, 0, 0.4053], ["Ti", "4i", 0.3163, 0, 0.8604], ["P", "4i", 0.1685, 0, 0.0391], ["P", "4i", 0.4074, 0, 0.6577], ["O", "4i", 0.0249, 0, 0.8448], ["O", "4i", 0.1143, 0, 0.659], ["O", "4i", 0.2616, 0, 0.5887], ["O", "4i", 0.2765, 0, 0.0219], ["O", "4i", 0.4851, 0, 0.8687], ["O", "8j", 0.0665, 0.3049, 0.4051], ["O", "8j", 0.1841, 0.1972, 0.1444]], "relaxed_in": "r²SCAN", "starting_structure": "a guess, made by putting other elements into another crystal's structure, and relaxing or resizing it with learned potentials"}, "values": {"bulk_modulus_GPa": 104, "shear_modulus_GPa": 63.9, "young_modulus_GPa": 159, "poisson_ratio": 0.25, "elastically_stable": true, "elastic_constants_GPa": {"C11": 180, "C12": 89.9, "C13": 21.3, "C22": 408, "C23": 68.1, "C33": 146, "C44": 43.3, "C55": 62.4, "C66": 54.8, "C15": 9.5, "C25": -7.2, "C35": 21.2, "C46": -1.4}, "density_g_per_cm3": 3.36, "hydrostatic_bulk_modulus_GPa": 86.9, "bulk_modulus_bounds_GPa": [86.9, 121], "shear_modulus_bounds_GPa": [58.6, 69.1], "universal_anisotropy_index": 1.3, "bulk_over_shear_modulus": 1.63, "young_moduli_along_x_y_z_GPa": [158, 334, 127], "linear_compressibilities_along_x_y_z_per_TPa": [4.82, 0.27, 6.42], "longitudinal_sound_speed_km_per_s": 7.51, "transverse_sound_speed_km_per_s": 4.36, "mean_sound_speed_km_per_s": 4.84, "debye_temperature_K": 639, "minimum_lattice_thermal_conductivity_W_per_m_K": 1.8}, "ground_state": {"method": "r²SCAN", "program": "dft", "energy_above_hull_meV_per_atom": 0, "magnetic_order": "none"}, "notes_on_the_results": {"notes": ["The crystal is so anisotropic that its polycrystal's bulk modulus, and what follows from that, is only a rough guide."]}, "run_times": {"this_property": ["r²SCAN relaxation in a fixed cell for the elastic constants, 9 runs (26 atoms, 60 k-points): from 11 s (3 steps) to 57 s (6 steps) on 16 vCPUs, summing to 4.8 min."]}}